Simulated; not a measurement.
{"formula": "Ce6Pa4O19", "space_group": "Cm", "property": "Bader charges", "method": {"name": "r²SCAN, with Bader's analysis of the density", "program": "our DFT code", "known_error": "In our tests on over 100 crystals, our DFT code's and VASP's mean charges of an element differed by 0.01 e in the median, and by about 0.3 e at most, in perchlorates, where our DFT code's match a calculation with all the electrons."}, "notes": ["Sites are numbered by element in the order of the structure's list, and are given only where an element's atoms differ by 0.05 e or more.", "A Bader charge is not an oxidation state: in a salt it's usually smaller, and in an alloy it also counts how the atoms share the space.", "Our own script averages the atoms' charges, and gives any maximum of the density on a bond between two like atoms of a non-metal or metalloid to those atoms.", "The values leave out spin–orbit coupling.", "The remaining notes are on the crystal's structure and ground state.", "Few compounds of Pa have been made, so a missing competing phase is likelier than usual.", "r²SCAN leaves the 4f electron of trivalent Ce at the Fermi level, which can make an insulator a metal. A partly filled 4f shell has several states in r²SCAN, and a calculation can end in one that is up to 0.1 eV per atom above the lowest.", "Without a U, r²SCAN can turn an insulating oxide or halide with moments into a metal.", "r²SCAN can give a metal moments that are too large, or that the real one lacks, and can choose the wrong order."], "caution": "Some of these results are doubtful; see the notes after them.", "values": {"mean_charges_e": null}, "structure": {"cell": {"a": 6.768, "b": 19.317, "c": 6.756, "beta": 108.64}, "sites": [["Ce", "2a", 0, 0, 0], ["Ce", "2a", 0.4711, 0, 0.4718], ["Ce", "4b", 0.4711, 0.1079, 0.0002], ["Ce", "4b", 0.4736, 0.4015, 0.4965], ["Pa", "4b", 0.471, 0.3021, 0.9968], ["Pa", "4b", 0.4743, 0.1995, 0.4991], ["O", "2a", 0.102, 0, 0.3702], ["O", "2a", 0.3717, 0, 0.0985], ["O", "2a", 0.8347, 0, 0.6359], ["O", "4b", 0.0936, 0.3893, 0.3721], ["O", "4b", 0.0992, 0.1107, 0.8769], ["O", "4b", 0.1018, 0.2915, 0.8677], ["O", "4b", 0.104, 0.2021, 0.3678], ["O", "4b", 0.3387, 0.2943, 0.6268], ["O", "4b", 0.3437, 0.3959, 0.1003], ["O", "4b", 0.3459, 0.2073, 0.1302], ["O", "4b", 0.3704, 0.105, 0.6269]], "relaxed_in": "r²SCAN", "starting_structure": "a guess, made by putting other elements into another crystal's structure, and relaxing or resizing it with learned potentials"}, "ground_state": {"method": "r²SCAN", "program": "our DFT code", "energy_above_hull_meV_per_atom": 32, "magnetic_order": "ferromagnetic", "kind_of_order_is_decided_in_this_method": false}, "notes_on_the_results": {"notes": ["A run for this analysis departs from the ground state's: a moment differs by 1.64 μB. So one of the two isn't converged, or they are in different states. For that reason its figures, which follow, don't count as the crystal's values.", "Bader charges, in e, as each element's mean: Ce +2.15, Pa +2.93 and O −1.30.", "Where an element's atoms differ, their charges by site are: Ce1 +2.12, Ce2 +2.13, Ce3 +2.14, Ce4 +2.20, O1 −1.34, O2 −1.35, O3 −1.36, O4 −1.29, O5 −1.29, O6 −1.27, O7 −1.29, O8 −1.27, O9 −1.31, O10 −1.27 and O11 −1.31.", "The atoms' regions have mean volumes, in Å³, of: Ce 17.6, Pa 15.4 and O 13.2.", "The remaining notes are on the crystal's structure and ground state.", "The magnetic order is undecided, since the lowest states are too close to rank with confidence.", "Spin–orbit coupling takes the ground state's density of states at the Fermi level from 0.55 to 0.70 per eV per atom. So large a change may come from a sharp peak, and is then unreliable."]}, "run_times": {"this_property": ["Our DFT code, r²SCAN single point with Bader charges, with its SCF unconverged (29 atoms, 256 k-points, spin-polarised): 11 min on 16 vCPUs (AMD EPYC).", "Our DFT code, r²SCAN single point with Bader charges (29 atoms, 256 k-points, spin-polarised): 48 min on 32 vCPUs (Intel Xeon).", "Together these used 28 vCPU-hours."]}}